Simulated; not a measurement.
{"property": "local vibrational modes of a defect", "host": "zinc-blende InP", "formula": "InP", "defect": "C on a site of P paired with a vacancy of P", "symbol": "C_P–v_P", "charge": "0", "space_group_of_the_host": "F-43m", "series": ["Local modes of C on a site of P paired with another defect, in zinc-blende InP", "Local modes of C_P–v_P in zinc-blende InP, by charge", "Local modes of C_P–v_P(0) across hosts"], "method": "Every value is calculated by DFT, and not measured, in the plane-wave PAW program VASP 6.6.1, and is in the meta-GGA r²SCAN unless it's under another method's name. The cell has 64 sites, on the lattice of r²SCAN in our DFT code, with a shifted 2×2×2 k-mesh, a cutoff of 500 eV and the PAW files C_GW_new, In_d and P_GW. Each run began with a rough one in PBEsol. The form and spin that it starts from were the lowest at this charge in HSE06, in a search of many sites, shapes and spins in our DFT code, on an earlier build, in which this charge is stable for some Fermi levels. That leaves out states whose carrier spreads into the host's bands. Such a search misses a lower form in about 4% of cases. r²SCAN relaxed that start, and moved the light atom (C#1) by ±0.02 Å along three axes. The other force constants began as the perfect supercell's in r²SCAN, with guessed springs for new bonds. Those that a local mode needs were then calculated, by further moves along it, until at least 95% of it lay along calculated moves. That analysis is by our own code. To compare methods, r²SCAN, the screened hybrid HSE06 and the GGAs PBEsol and RPBE were each set to relax the defect in a cell of 64 sites with one k-point, and to move it there along the highest of those modes, up to three (only the highest of a degenerate set), allowing for a small change in their shape. All keep that one lattice. Each method's own would change its values. There is no dispersion term, spin–orbit coupling, temperature or zero-point expansion of the lattice.", "lab_check": "For modes of heavier atoms, r²SCAN passed a check against 45 measured lines in semiconductors, with none in an oxide. It found no mode for one. Its harmonic values of the rest were 2.0% off on average and 9% at worst, and its changes between defects in one host were 8% off, with the right sign in 269 of the 270 that were over 3%. HSE06 was about 2% off, and PBEsol and RPBE 3 to 4% too low. Over both H and heavier atoms, 45 isotope shifts were 4.6% off. Most of the measured lines were read in abstracts, reviews and tables, and no mode in a gap of the host's bands was among them.", "known_error": "No larger cell was tried in this host. In silicon, a cell of this size with this k-mesh mostly gave wavenumbers up to 3% lower than one of 216 sites, and another structure for H beside Pt or Ag. Harder PAW files at 950 eV changed 115 defects' modes by 0.5% on average and 7% at most. Moving every atom changed three defects' by at most 0.2%. A mode near a band's edge can count as local in one cell and not in another, and one can be missed if it's weakly localised, above all in a gap, or if it lies mostly on a displaced neighbour. Under 1,000 cm⁻¹ HSE06's values, which come from its forces, are now and then rough. ", "definitions": "A local mode here lies outside the perfect crystal's phonon bands (over 1% above their top, or in a gap and 2.5% clear of them), and has at least 30% of its kinetic energy on the light atoms and their neighbours. The defect's other atoms may have modes of their own, which are given apart, and only where they were calculated and lie over 2% above the bands. The point group is that of the atoms within about 3 Å of the defect, to 0.05 Å. Modes that it makes degenerate are given as one, at their mean, since the cell's shape and its k-points can split them, and can lower the point group too. Wavenumbers are harmonic unless they're called anharmonic, and are for each element's commonest isotope. Whether a mode shows in infrared absorption or Raman scattering isn't calculated. A light atom's force constants and own wavenumbers are with every other atom held, along its three principal axes, and aren't lines of a spectrum. Its quartiles are those of the wavenumbers among which its kinetic energy along that axis is shared once all atoms move. Inside the host's bands these are rough, since they rest mostly on the perfect crystal's force constants, and are no sharp lines. A small v is a vacancy.", "notes": ["In the run with a net spin of 2 μB the energy stopped changing before the density was self-consistent, so that energy is rough."], "structure_in_r²SCAN": {"shape": "One C lies on a 4-fold site of P, with 4 In at 2.18 to 2.27 Å. A 4-fold site of P is empty, 4.24 Å from the C. Of the host's other atoms, these have drawn together: In–In from 4.18 to 3.32 Å.", "point_group": "C1", "atoms_Å": {"C#1": "0.000 0.000 0.000", "In#2": "1.519 1.106 -1.096", "In#3": "-1.248 -1.286 -1.334", "In#4": "-1.286 1.364 1.224", "In#5": "1.306 -1.300 1.319"}, "largest_force_left_eV/Å": 0.007}, "electrons_in_r²SCAN": {"net_spin_μB": 0, "least_gap_within_one_spin_at_the_k_point_eV": 1.31, "energies_of_other_net_spins_above_it_unrelaxed_with_64_sites_and_one_k_point_eV": {"2 μB": 1.68}}, "top_of_the_host's_phonon_bands_in_r²SCAN": "341 cm⁻¹, from the force constants of a perfect cell of 216 sites. Those lack the long-range field of the longest longitudinal optical waves, which may lie higher, or in a gap. Without that field a gap among the optical bands can also close, and a mode in it then isn't listed.", "local_modes": [{"r²SCAN_wavenumber_cm⁻¹": 565, "degeneracy": 1, "lies": "65% above the host's phonon bands", "motion": "It mainly stretches In#2–C#1.", "shares_of_its_kinetic_energy": {"C#1": 0.95, "In#2": 0.03}, "moves_for_a_longest_of_1": {"C#1": "-0.92 -0.30 0.24", "In#2": "0.05 0.03 -0.03"}, "changes_of_bonds_with_those_moves": {"C#1–In#2": 0.98, "C#1–In#3": -0.58, "C#1–In#4": -0.5, "C#1–In#5": 0.23}, "direction_of_C#1's_move": "23° from a ⟨100⟩ direction", "isotopes_in_r²SCAN": [{"change": "¹³C in place of ¹²C at C#1", "wavenumber_cm⁻¹": 544, "shift_cm⁻¹": -21.1}], "by_method_with_64_sites_and_one_k_point_cm⁻¹": {"r²SCAN": 575, "HSE06": 582, "PBEsol": 561, "RPBE": 562}, "methods'_range_as_%_of_their_mean": 3.8}, {"r²SCAN_wavenumber_cm⁻¹": 529, "degeneracy": 1, "lies": "55% above the host's phonon bands", "shares_of_its_kinetic_energy": {"C#1": 0.95, "In#4": 0.02}, "moves_for_a_longest_of_1": {"C#1": "0.07 -0.73 -0.67"}, "changes_of_bonds_with_those_moves": {"C#1–In#3": -0.83, "C#1–In#4": 0.9}, "direction_of_C#1's_move": "5° from a ⟨110⟩ direction", "isotopes_in_r²SCAN": [{"change": "¹³C in place of ¹²C at C#1", "wavenumber_cm⁻¹": 509, "shift_cm⁻¹": -19.8}], "by_method_with_64_sites_and_one_k_point_cm⁻¹": {"r²SCAN": 536, "HSE06": 540, "PBEsol": 521, "RPBE": 524}, "methods'_range_as_%_of_their_mean": 3.6}, {"r²SCAN_wavenumber_cm⁻¹": 479, "degeneracy": 1, "lies": "40% above the host's phonon bands", "motion": "It mainly stretches In#5–C#1.", "shares_of_its_kinetic_energy": {"C#1": 0.95, "In#5": 0.03}, "moves_for_a_longest_of_1": {"C#1": "-0.38 0.61 -0.70", "In#5": "0.03 -0.03 0.03"}, "changes_of_bonds_with_those_moves": {"C#1–In#2": -0.42, "C#1–In#3": -0.3, "C#1–In#4": -0.22, "C#1–In#5": 1.03}, "direction_of_C#1's_move": "13° from a ⟨111⟩ direction", "isotopes_in_r²SCAN": [{"change": "¹³C in place of ¹²C at C#1", "wavenumber_cm⁻¹": 461, "shift_cm⁻¹": -17.8}], "by_method_with_64_sites_and_one_k_point_cm⁻¹": {"r²SCAN": 480, "HSE06": 483, "PBEsol": 463, "RPBE": 472}, "methods'_range_as_%_of_their_mean": 4.3}], "light_atoms_in_r²SCAN": [{"atom": "C#1", "neighbours_Å": {"In#2": 2.175, "In#3": 2.235, "In#4": 2.239, "In#5": 2.266}, "principal_axes": [{"axis": "-0.93 -0.30 0.23", "force_constant_eV/Å²": 13.4, "own_wavenumber_cm⁻¹": 551, "quartiles_cm⁻¹": [560, 560, 560]}, {"axis": "-0.07 0.74 0.67", "force_constant_eV/Å²": 11.8, "own_wavenumber_cm⁻¹": 517, "quartiles_cm⁻¹": [530, 530, 530]}, {"axis": "-0.37 0.61 -0.70", "force_constant_eV/Å²": 9.63, "own_wavenumber_cm⁻¹": 467, "quartiles_cm⁻¹": [480, 480, 480]}]}], "bonds_by_method_with_64_sites_and_one_k_point_Å": {"mean from C#1 to In#2, In#3 and In#4": {"r²SCAN": 2.215, "HSE06": 2.211, "PBEsol": 2.211, "RPBE": 2.218}}, "host_crystal": {"primitive_cell_Å": ["2.9534 -2.9534 0.0000", "-2.9534 0.0000 -2.9533", "2.9534 2.9534 0.0000"], "supercell_matrices": {"64 sites": [[-2, -4, -2], [-2, 0, 2], [-2, 0, -2]]}}, "run_times": ["r²SCAN relaxation, force constants and local modes, in VASP, in the small cell, on a 2×2×2 k-mesh (63 atoms): 3,204 s on 32 vCPUs (Intel Xeon).", "r²SCAN relaxation and displacements, in VASP, in the small cell (63 atoms): 1,421 s on 16 vCPUs (AMD EPYC).", "HSE06 relaxation and displacements, in VASP, in the small cell (63 atoms): 2,804 s on 32 vCPUs (Intel Xeon).", "PBEsol relaxation and displacements, in VASP, in the small cell (63 atoms): 885 s on 16 vCPUs (AMD EPYC).", "RPBE relaxation and displacements, in VASP, in the small cell (63 atoms): 942 s on 16 vCPUs (Intel Xeon).", "r²SCAN single point at another spin, in VASP, in the small cell (63 atoms): 296 s on 16 vCPUs (AMD EPYC)."]}